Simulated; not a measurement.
{"series": "The (001) films of NbAs (TaAs type) whose faces are the two unlike sides of one cut, with the upper ending in Nb, with F on the upper face", "what_changes": "the thickness", "about": "These values are gathered from the members' own records, and the series may have further members that aren't given here. A pair of members is compared in the methods that have both. The methods disagree on it if two put it in opposite orders, each by more than any stated margin, and it's otherwise too close to tell if one is within that margin. Signs are counted likewise. A percentage is null where the mean size is within the margin. Agreement between methods doesn't show that they're right.", "quantities": [{"quantity": "the ballistic conductance per area along [010], in 1/(fΩ m²)", "methods_and_checks": ["Plane-wave DFT in VASP, for perfect, free-standing cuts through the crystal, relaxed in r²SCAN, and scaled to each other method's lattice. The cover has one atom in each repeat of the bare film, or 8.3 per nm². It's perfectly ordered, so it changes the bands but scatters nothing. Its atoms lie 3.5 Å apart, in rows that are 3.5 Å apart and run at 0° to [010] and 90° to [100]. PBEsol+SOC has spin–orbit coupling. Sizes are nominal. The ballistic conductance counts the open channels at 300 K, and isn't a resistivity. It hasn't been checked against measurements."], "members": [{"member": "0.59 nm, of Nb2As2F", "note": "It has moments in r²SCAN, unlike the bulk in these runs. r²SCAN tends to overestimate a metal's moments, so they may be too large or spurious. The methods differ by over half on the largest moment, which is part of their spread.", "r²SCAN": 0.238, "PBEsol": 0.244, "RPBE": 0.238, "PBEsol+SOC": 0.253}, {"member": "1.18 nm, of Nb4As4F", "note": "Of the bare film. It has moments in r²SCAN, unlike the bulk in these runs. r²SCAN tends to overestimate a metal's moments, so they may be too large or spurious.", "r²SCAN": 0.217, "PBEsol": 0.25, "RPBE": 0.229, "PBEsol+SOC": 0.249}, {"member": "1.77 nm, of Nb6As6F", "note": "Of the bare film. It has moments in r²SCAN, unlike the bulk in these runs. r²SCAN tends to overestimate a metal's moments, so they may be too large or spurious.", "r²SCAN": 0.18, "PBEsol": 0.202, "RPBE": 0.184, "PBEsol+SOC": 0.199}, {"member": "2.95 nm, of Nb10As10F", "note": "Of the bare film. It has moments in r²SCAN, unlike the bulk in these runs. r²SCAN tends to overestimate a metal's moments, so they may be too large or spurious.", "r²SCAN": 0.136, "PBEsol": 0.155, "RPBE": 0.142, "PBEsol+SOC": 0.15}], "agreement": {"margin": 0.001, "all methods": {"on_each_member's_sign": {"agree": 4, "disagree": 0}, "on_each_pair's_order": {"agree": 5, "disagree": 1}}, "PBEsol against r²SCAN": {"on_each_member's_sign": {"agree": 4, "disagree": 0}, "on_each_pair's_order": {"agree": 5, "disagree": 1}, "mean_difference": 0.02, "mean_absolute_difference_as_percent_of_the_mean_size": 10.4, "mean_absolute_difference_in_changes_between_members_as_percent_of_their_mean_size": 24.5}, "RPBE against r²SCAN": {"on_each_member's_sign": {"agree": 4, "disagree": 0}, "on_each_pair's_order": {"agree": 6, "disagree": 0}, "mean_difference": 0.0055, "mean_absolute_difference_as_percent_of_the_mean_size": 2.9, "mean_absolute_difference_in_changes_between_members_as_percent_of_their_mean_size": 11.1}, "PBEsol+SOC against r²SCAN": {"on_each_member's_sign": {"agree": 4, "disagree": 0}, "on_each_pair's_order": {"agree": 6, "disagree": 0}, "mean_difference": 0.02, "mean_absolute_difference_as_percent_of_the_mean_size": 10.4, "mean_absolute_difference_in_changes_between_members_as_percent_of_their_mean_size": 16.9}}}, {"quantity": "the ballistic conductance per area along [100], in 1/(fΩ m²)", "methods_and_checks": ["Plane-wave DFT in VASP, for perfect, free-standing cuts through the crystal, relaxed in r²SCAN, and scaled to each other method's lattice. The cover has one atom in each repeat of the bare film, or 8.3 per nm². It's perfectly ordered, so it changes the bands but scatters nothing. Its atoms lie 3.5 Å apart, in rows that are 3.5 Å apart and run at 0° to [010] and 90° to [100]. PBEsol+SOC has spin–orbit coupling. Sizes are nominal. The ballistic conductance counts the open channels at 300 K, and isn't a resistivity. It hasn't been checked against measurements."], "members": [{"member": "0.59 nm, of Nb2As2F", "note": "It has moments in r²SCAN, unlike the bulk in these runs. r²SCAN tends to overestimate a metal's moments, so they may be too large or spurious. The methods differ by over half on the largest moment, which is part of their spread.", "r²SCAN": 0.342, "PBEsol": 0.753, "RPBE": 0.708, "PBEsol+SOC": 0.759}, {"member": "1.18 nm, of Nb4As4F", "note": "Of the bare film. It has moments in r²SCAN, unlike the bulk in these runs. r²SCAN tends to overestimate a metal's moments, so they may be too large or spurious.", "r²SCAN": 0.487, "PBEsol": 0.542, "RPBE": 0.497, "PBEsol+SOC": 0.528}, {"member": "1.77 nm, of Nb6As6F", "note": "Of the bare film. It has moments in r²SCAN, unlike the bulk in these runs. r²SCAN tends to overestimate a metal's moments, so they may be too large or spurious.", "r²SCAN": 0.336, "PBEsol": 0.36, "RPBE": 0.334, "PBEsol+SOC": 0.353}, {"member": "2.95 nm, of Nb10As10F", "note": "Of the bare film. It has moments in r²SCAN, unlike the bulk in these runs. r²SCAN tends to overestimate a metal's moments, so they may be too large or spurious.", "r²SCAN": 0.228, "PBEsol": 0.247, "RPBE": 0.229, "PBEsol+SOC": 0.239}], "agreement": {"margin": 0.001, "all methods": {"on_each_member's_sign": {"agree": 4, "disagree": 0}, "on_each_pair's_order": {"agree": 5, "disagree": 1}}, "PBEsol against r²SCAN": {"on_each_member's_sign": {"agree": 4, "disagree": 0}, "on_each_pair's_order": {"agree": 5, "disagree": 1}, "mean_difference": 0.127, "mean_absolute_difference_as_percent_of_the_mean_size": 36.5, "mean_absolute_difference_in_changes_between_members_as_percent_of_their_mean_size": 154.2}, "RPBE against r²SCAN": {"on_each_member's_sign": {"agree": 4, "disagree": 0}, "on_each_pair's_order": {"agree": 5, "disagree": 1}, "mean_difference": 0.0937, "mean_absolute_difference_as_percent_of_the_mean_size": 27.2, "mean_absolute_difference_in_changes_between_members_as_percent_of_their_mean_size": 142.1}, "PBEsol+SOC against r²SCAN": {"on_each_member's_sign": {"agree": 4, "disagree": 0}, "on_each_pair's_order": {"agree": 5, "disagree": 1}, "mean_difference": 0.121, "mean_absolute_difference_as_percent_of_the_mean_size": 34.9, "mean_absolute_difference_in_changes_between_members_as_percent_of_their_mean_size": 158.6}}}, {"quantity": "the adsorption energy over half a molecule, in eV", "methods_and_checks": ["Plane-wave DFT in VASP, for perfect, free-standing cuts through the crystal, relaxed in r²SCAN, and scaled to each other method's lattice. The cover has one atom in each repeat of the bare film, or 8.3 per nm². It's perfectly ordered, so it changes the bands but scatters nothing. Its atoms lie 3.5 Å apart, in rows that are 3.5 Å apart and run at 0° to [010] and 90° to [100]. PBEsol+SOC has spin–orbit coupling. Sizes are nominal. The ballistic conductance counts the open channels at 300 K, and isn't a resistivity. It hasn't been checked against measurements."], "members": [{"member": "0.59 nm, of Nb2As2F", "note": "It has moments in r²SCAN, unlike the bulk in these runs. r²SCAN tends to overestimate a metal's moments, so they may be too large or spurious. The methods differ by over half on the largest moment, which is part of their spread.", "r²SCAN": -4.69, "PBEsol": -4.6, "RPBE": -4.26}, {"member": "1.18 nm, of Nb4As4F", "note": "Of the bare film. It has moments in r²SCAN, unlike the bulk in these runs. r²SCAN tends to overestimate a metal's moments, so they may be too large or spurious.", "r²SCAN": -4.64, "PBEsol": -4.55, "RPBE": -4.22}, {"member": "1.77 nm, of Nb6As6F", "note": "Of the bare film. It has moments in r²SCAN, unlike the bulk in these runs. r²SCAN tends to overestimate a metal's moments, so they may be too large or spurious.", "r²SCAN": -4.64, "PBEsol": -4.55, "RPBE": -4.22}, {"member": "2.95 nm, of Nb10As10F", "note": "Of the bare film. It has moments in r²SCAN, unlike the bulk in these runs. r²SCAN tends to overestimate a metal's moments, so they may be too large or spurious.", "r²SCAN": -4.64, "PBEsol": -4.55, "RPBE": -4.22}], "agreement": {"margin": 0.03, "all methods": {"on_each_member's_sign": {"agree": 4, "disagree": 0}, "on_each_pair's_order": {"agree": 3, "disagree": 0, "too_close_to_tell": 3}}, "PBEsol against r²SCAN": {"on_each_member's_sign": {"agree": 4, "disagree": 0}, "on_each_pair's_order": {"agree": 3, "disagree": 0, "too_close_to_tell": 3}, "mean_difference": 0.09, "mean_absolute_difference_as_percent_of_the_mean_size": 1.9, "mean_absolute_difference_in_changes_between_members_as_percent_of_their_mean_size": null}, "RPBE against r²SCAN": {"on_each_member's_sign": {"agree": 4, "disagree": 0}, "on_each_pair's_order": {"agree": 3, "disagree": 0, "too_close_to_tell": 3}, "mean_difference": 0.423, "mean_absolute_difference_as_percent_of_the_mean_size": 9.1, "mean_absolute_difference_in_changes_between_members_as_percent_of_their_mean_size": null}}}]}